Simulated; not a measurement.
{"subject": "Segregation of Ru to the Σ9 (114)[1-10] symmetric tilt boundary of Cu (fcc)", "series": ["Guests at the Σ9 (114)[1-10] symmetric tilt boundary of Cu (fcc), in which the guest changes", "Ru at the grain boundaries of Cu (fcc), in which the boundary changes", "Ru at the Σ9 (114)[1-10] symmetric tilt boundary of fcc metals, in which the host changes"], "method": "Plane-wave PAW r²SCAN, at a cutoff of 450 eV, with no spin–orbit coupling, zero-point energy or entropy. The periodic cell has 216 sites and one guest for every 1.08 nm² of the boundary, 10.1 Å from its images. Its size is fixed, and its second boundary, whose atoms are held, is 11.5 Å away. The learned potential PET-MAD proposed forms at the boundary from 24 starts. r²SCAN relaxed 6 of those forms, mostly the likeliest to be lowest. The perfect crystal, in a cell of 108 sites, was searched likewise. The starts had the guest both on sites and in holes, and an atom that it replaces goes to the perfect crystal. A guest beside a vacancy wasn't tried, and a large one may lie lower there. Relaxations ran to 0.015 eV/Å, looser than the program's default, on 4 k-points with a Gaussian smearing of 0.25 eV. Each energy is a single point on 24 k-points, at a smearing of 0.15 eV, with a search for lower electronic states, extrapolated to no smearing. In those the program solves a few k-points and interpolates to the rest, which isn't its default, and the search's trials take a coarser mesh. The other cells' meshes are about as dense. The other methods are such single points on r²SCAN's lowest structures, scaled to their own volume of Cu: PBEsol (360 eV, lengths × 0.9964) and RPBE (360 eV, lengths × 1.0269). Neighbours are an element's atoms up to 1.25 times as far as its nearest. A segregation energy is a form's energy less that of the guest's lowest form in the perfect crystal, so a negative one means that the boundary binds it. Whether the guest would dissolve or precipitate isn't tested.", "known_errors": "In our tests on 14 cases in metals, twice the area moved the lowest segregation energy by 0.04 eV on average (6% of the mean size, and at most 0.20 eV), and the change in the work of separation by 0.05 eV on average (5% of the mean size, and at most 0.39 eV). Harder searches on other potentials found a form over 0.05 eV lower, in the bulk or at the boundary, in none of 40 random cases, and on the faces in 1 of 40.", "lab_check": "This sort missed its lab check, of segregation energies in metals. Differences between guests' enthalpies in one metal were off by 0.43 eV, or 139% of their measured size. The median of three of our higher-energy boundaries stood for a polycrystal. Ours is the lowest site's energy at 0 K, while a measurement is made hot, and averages over many sites.", "clean_boundary": {"method": "r²SCAN", "crystal": "fcc", "sigma": 9, "disorientation_deg": 38.94, "energy_J_m2": 0.664, "excess_volume_A": 0.12, "work_of_separation_J_m2": 3.12, "roomiest_hole_radius_A": 1.9, "roomiest_hole_radius_in_the_bulk_A": 1.79, "repeat_in_coincidence_cells": 1, "found_by": "A search of 12,279 trials on interatomic potentials, ranked by the learned PET-MAD, varied the grains' slide, the boundary's number of atoms and its repeat, at the crystal's composition. r²SCAN relaxed the lowest candidates, and this is the lowest of those that ended soundly, or the simplest that ties with it."}, "in_the_perfect_crystal": [{"form": "in place of Cu", "r²SCAN": {"site_without_the_guest": {"neighbours": "12 Cu at a mean 2.53 Å", "Voronoi_volume_A3": 11.4}, "guest_to_neighbours_A": {"Cu": [2.55, 2.55, 2.56, 2.56, 2.56, 2.56, 2.56, 2.56, 2.56, 2.56, 2.56, 2.56]}, "guest_Voronoi_volume_A3": 11.8, "largest_move_of_the_host_A": 0.03, "guest_Bader_charge_e": -0.25, "guest_Hirshfeld_moment_muB": 0.0}, "PBEsol": {"guest_Hirshfeld_moment_muB": 0.0}, "RPBE": {"guest_Hirshfeld_moment_muB": 0.0}}], "at_the_boundary": [{"form": "in place of Cu, 2.0 Å from the plane (the roomiest site)", "such_places_per_nm2": 7.37, "r²SCAN": {"site_without_the_guest": {"neighbours": "13 Cu at a mean 2.64 Å", "Voronoi_volume_A3": 12.6}, "guest_to_neighbours_A": {"Cu": [2.56, 2.56, 2.64, 2.65, 2.65, 2.66, 2.66, 2.66, 2.67, 2.68, 2.68, 2.68, 2.72]}, "guest_Voronoi_volume_A3": 12.8, "largest_move_of_the_host_A": 0.04, "guest_Bader_charge_e": -0.2, "guest_Hirshfeld_moment_muB": 0.0, "segregation_energy_eV": -0.22}, "PBEsol": {"guest_Hirshfeld_moment_muB": 0.0}, "RPBE": {"guest_Hirshfeld_moment_muB": 0.0}}, {"form": "in place of Cu, 3.6 Å from the plane", "such_places_per_nm2": 7.37, "r²SCAN": {"site_without_the_guest": {"neighbours": "12 Cu at a mean 2.56 Å", "Voronoi_volume_A3": 11.7}, "guest_to_neighbours_A": {"Cu": [2.46, 2.54, 2.55, 2.55, 2.56, 2.56, 2.6, 2.6, 2.62, 2.62, 2.65, 2.65]}, "guest_Voronoi_volume_A3": 12.1, "largest_move_of_the_host_A": 0.07, "guest_Bader_charge_e": -0.24, "guest_Hirshfeld_moment_muB": 0.0, "segregation_energy_eV": -0.05}}, {"form": "in place of Cu, 1.0 Å from the plane", "such_places_per_nm2": 7.37, "r²SCAN": {"site_without_the_guest": {"neighbours": "12 Cu at a mean 2.55 Å", "Voronoi_volume_A3": 11.6}, "guest_to_neighbours_A": {"Cu": [2.48, 2.48, 2.49, 2.55, 2.55, 2.55, 2.55, 2.63, 2.63, 2.66, 2.66, 2.67]}, "guest_Voronoi_volume_A3": 12.0, "largest_move_of_the_host_A": 0.06, "guest_Bader_charge_e": -0.23, "guest_Hirshfeld_moment_muB": 0.0, "segregation_energy_eV": 0.05}}, {"form": "in place of Cu, 3.2 Å from the plane", "such_places_per_nm2": 7.37, "r²SCAN": {"site_without_the_guest": {"neighbours": "12 Cu at a mean 2.53 Å", "Voronoi_volume_A3": 11.4}, "guest_to_neighbours_A": {"Cu": [2.52, 2.52, 2.54, 2.54, 2.54, 2.54, 2.54, 2.54, 2.55, 2.55, 2.63, 2.64]}, "guest_Voronoi_volume_A3": 11.8, "largest_move_of_the_host_A": 0.05, "guest_Bader_charge_e": -0.25, "guest_Hirshfeld_moment_muB": 0.0, "segregation_energy_eV": 0.06}}, {"form": "in place of Cu, 1.6 Å from the plane (the tightest site)", "such_places_per_nm2": 7.37, "r²SCAN": {"site_without_the_guest": {"neighbours": "12 Cu at a mean 2.52 Å", "Voronoi_volume_A3": 11.3}, "guest_to_neighbours_A": {"Cu": [2.48, 2.48, 2.52, 2.52, 2.55, 2.55, 2.56, 2.56, 2.56, 2.56, 2.65, 2.66]}, "guest_Voronoi_volume_A3": 11.7, "largest_move_of_the_host_A": 0.07, "guest_Bader_charge_e": -0.26, "guest_Hirshfeld_moment_muB": 0.0, "segregation_energy_eV": 0.1}}, {"form": "in place of Cu, on the plane", "such_places_per_nm2": 7.37, "r²SCAN": {"site_without_the_guest": {"neighbours": "12 Cu at a mean 2.54 Å", "Voronoi_volume_A3": 11.5}, "guest_to_neighbours_A": {"Cu": [2.47, 2.48, 2.52, 2.52, 2.54, 2.54, 2.57, 2.57, 2.65, 2.65, 2.66, 2.66]}, "guest_Voronoi_volume_A3": 12.0, "largest_move_of_the_host_A": 0.06, "guest_Bader_charge_e": -0.26, "guest_Hirshfeld_moment_muB": 0.0, "segregation_energy_eV": 0.11}}], "lowest_form": {"segregation_energy_eV": {"r²SCAN": -0.22, "PBEsol": -0.22, "RPBE": -0.11}, "agreement": "The methods agree on the sign. In r²SCAN, PBEsol and RPBE the boundary binds the guest. They span 0.11 eV, or 50% of the largest."}, "cohesion": {"method": "The cell is parted at the weakest cut that was found for the clean boundary (others may be as weak) by 13 Å of vacuum, with a dipole correction, and relaxed. The change in the work of separation is the guest's energy on the faces less that in its lowest form at the boundary (Rice and Wang's measure), so a positive one strengthens it and a negative one embrittles it. This is ideal brittle parting, with no plasticity, and it matters only as far as the guest gathers there. r²SCAN relaxed 3 of the potential's forms on the faces.", "lab_check": "This sort passed its lab check, of the sign of a guest's effect on cohesion in metals. Most of those measurements are loose, and the size of the change is unchecked.", "with_the_guest_in_its_lowest_form_on_or_just_under_either_face": {"form": "in place of Cu, 2.0 Å beneath the outermost plane of a face, though open to the vacuum", "r²SCAN": {"site_without_the_guest": {"neighbours": "10 Cu at a mean 2.57 Å"}, "guest_to_neighbours_A": {"Cu": [2.55, 2.55, 2.59, 2.59, 2.6, 2.6, 2.61, 2.61, 2.62, 2.63]}, "largest_move_of_the_host_A": 0.05, "guest_Bader_charge_e": -0.18, "guest_Hirshfeld_moment_muB": 1.16, "change_in_work_function_eV": 0.03, "segregation_energy_eV": 0.16}, "PBEsol": {"guest_Hirshfeld_moment_muB": 0.0}, "RPBE": {"guest_Hirshfeld_moment_muB": 0.18}, "change_in_work_of_separation_eV_per_guest": {"r²SCAN": 0.37, "PBEsol": 0.44, "RPBE": 0.4}, "at_this_coverage": {"r²SCAN": {"J_m2": 0.05, "percent_of_the_clean_work": 1.8}}, "agreement": "The methods agree on the sign. In r²SCAN, PBEsol and RPBE it raises the work of separation of the boundary. They span 0.07 eV, or 16% of the largest."}, "with_the_guest_left_where_that_cut_finds_it": "the same form"}, "structure": {"about": "The lowest form at the boundary, relaxed in r²SCAN, in Å, from the guest outwards. The boundary is normal to z.", "cell": [[10.113, 0.0, 0.0], [5.057, 10.727, 0.0], [0.0, 0.0, 22.992]], "atoms": "Ru 0.00 0.00 0.00; Cu 2.56 0.01 -0.01; Cu -2.56 0.01 -0.01; Cu 0.00 -2.37 -1.16; Cu 1.26 -2.11 1.00; Cu -1.26 -2.11 1.00; Cu 1.26 1.24 1.98; Cu 0.00 2.63 0.43; Cu -1.27 1.24 1.98; Cu -1.27 1.75 -1.57; Cu 1.27 1.76 -1.57; Cu 1.26 -0.54 -2.30; Cu -1.27 -0.55 -2.30; Cu 0.00 -0.78 2.61; Cu 2.52 -2.34 -1.15; Cu -2.53 -2.35 -1.15; Cu 2.53 2.61 0.42; Cu -2.53 2.61 0.42; Cu 2.52 -0.78 2.60; Cu -2.53 -0.78 2.60; Cu -0.01 1.17 -3.74; Cu 0.00 1.11 4.15; Cu 3.79 -2.09 0.99; Cu -3.80 -2.10 0.99; Cu 1.26 -4.27 -0.14; Cu 3.79 1.24 1.98; Cu -1.27 -4.27 -0.14; Cu -3.80 1.24 1.98; Cu 0.00 3.28 3.03; Cu 3.79 1.75 -1.58; Cu -3.80 1.75 -1.58; Cu 3.79 -0.54 -2.30; Cu -3.80 -0.54 -2.30; Cu 1.26 4.19 -1.02; Cu -1.27 4.18 -1.02; Cu 1.26 -2.92 -3.25; Cu -1.27 -2.92 -3.25; Cu -0.01 -1.14 -4.45; Cu 0.00 3.49 -3.04; Cu 0.00 -4.15 2.05; Cu 2.52 1.17 -3.74; Cu -2.53 1.17 -3.75; Cu 1.26 -2.75 3.59; Cu -1.26 -2.75 3.59; Cu 1.26 4.58 1.41; Cu -1.27 4.58 1.40; Cu 2.53 1.11 4.16; Cu -2.53 1.11 4.16; Cu 5.06 0.01 0.00; Cu 2.52 3.28 3.03; Cu -2.53 3.28 3.03; Cu 0.00 -1.18 5.03; Cu 2.52 -1.14 -4.45; Cu -2.53 -1.14 -4.45; Cu 2.52 -4.13 2.04; Cu -2.53 -4.13 2.04; Cu 0.00 -4.78 -2.22; Cu 2.52 3.49 -3.04; Cu -2.53 3.49 -3.04; Cu -5.06 -2.34 -1.15; Cu -3.80 -4.26 -0.14; Cu 5.06 2.61 0.42; Cu 3.79 4.18 -1.02; Cu -5.06 -0.78 2.61; Cu 2.53 -1.18 5.03; Cu -2.53 -1.18 5.03; Cu -3.80 -2.91 -3.24; Cu 2.52 -4.77 -2.22; Cu -2.53 -4.77 -2.22; Cu -3.79 -2.74 3.59; Cu 1.26 2.89 -5.18; Cu -1.27 2.89 -5.18; Cu 1.25 0.60 -5.91; Cu -1.27 0.60 -5.91; Cu 3.79 4.57 1.40; Cu 1.26 3.02 5.17; Cu -1.27 3.02 5.17; Cu 1.26 0.59 6.23; Cu -1.27 0.59 6.23; Cu -0.01 -3.61 -5.27; Cu 5.05 1.17 -3.75; Cu 5.05 1.11 4.16; Cu 0.00 -3.61 5.58; Cu 5.05 3.28 3.03; Cu 1.26 -5.36 4.03; Cu -1.27 -5.36 4.03; Cu -5.06 -1.14 -4.45; Cu 1.26 -1.84 -6.46; Cu -1.27 -1.84 -6.46; Cu -5.06 -4.13 2.05; Cu 5.05 3.48 -3.04; Cu 2.52 -3.61 -5.27; Cu -2.54 -3.61 -5.27; Cu 1.26 5.26 -4.24; Cu -1.27 5.26 -4.24; Cu 3.79 2.89 -5.19; Cu 3.78 0.60 -5.92; Cu -3.80 0.60 -5.92; Cu 3.79 3.02 5.17; Cu 2.53 -3.61 5.58; Cu -2.53 -3.61 5.58; Cu -5.06 -1.18 5.03; Cu -5.06 -4.77 -2.22; Cu 3.79 0.59 6.23; Cu -3.80 0.59 6.23; Cu 1.26 -1.88 7.05; Cu -1.27 -1.88 7.05; Cu -6.33 -4.26 -0.14; Cu 6.32 4.18 -1.02; Cu -0.01 2.45 7.26; Cu -6.33 -2.91 -3.24; Cu -3.80 -5.35 4.02; Cu 3.79 -1.84 -6.46; Cu -3.80 -1.84 -6.46; Cu 3.79 5.26 -4.25; Cu -6.33 -2.74 3.59; Cu -0.01 2.34 -7.48; Cu -0.01 4.69 -6.33; Cu -0.01 -0.27 -7.91; Cu 6.32 4.57 1.40; Cu -0.01 4.82 6.31; Cu 2.52 2.45 7.25; Cu -2.53 2.45 7.25; Cu -5.06 -3.61 -5.26; Cu 3.79 -1.88 7.05; Cu -3.80 -1.88 7.05; Cu 2.52 2.34 -7.48; Cu -2.54 2.34 -7.48; Cu -0.01 -0.10 8.25; Cu 2.52 4.69 -6.33; Cu -2.53 4.69 -6.33; Cu 2.52 -0.27 -7.91; Cu -2.54 -0.27 -7.91; Cu 2.52 4.82 6.31; Cu -2.53 4.82 6.31; Cu -5.06 -3.61 5.58; Cu 1.26 -4.12 -7.35; Cu -1.27 -4.12 -7.35; Cu 2.52 -0.10 8.25; Cu -2.53 -0.10 8.25; Cu 6.31 2.89 -5.19; Cu 6.31 3.02 5.17; Cu 1.26 -4.19 7.75; Cu -1.27 -4.19 7.75; Cu 5.05 2.45 7.26; Cu -6.33 -5.35 4.02; Cu -3.80 -4.12 -7.34; Cu 1.25 -2.23 -8.89; Cu -1.27 -2.23 -8.89; Cu 6.32 5.26 -4.25; Cu 5.05 2.34 -7.48; Cu 5.05 4.69 -6.33; Cu -5.07 -0.27 -7.91; Cu 5.05 4.83 6.32; Cu -0.01 -2.47 9.19; Cu 1.26 1.75 9.28; Cu -1.27 1.75 9.28; Cu 1.25 4.23 8.46; Cu -1.27 4.23 8.46; Cu -3.80 -4.19 7.75; Cu 1.25 1.12 -9.45; Cu -1.27 1.12 -9.45; Cu 1.25 4.44 -8.47; Cu -1.27 4.44 -8.47; Cu -5.06 -0.10 8.26; Cu 2.52 -2.47 9.20; Cu -2.54 -2.47 9.20; Cu 3.78 -2.23 -8.89; Cu -3.80 -2.23 -8.89; Cu 3.78 1.75 9.28; Cu -3.80 1.75 9.28; Cu 3.78 4.23 8.46; Cu 3.78 1.12 -9.45; Cu -3.80 1.12 -9.45; Cu 3.78 4.44 -8.47; Cu -0.01 -4.25 -9.53; Cu 1.26 -0.67 10.34; Cu -1.27 -0.67 10.34; Cu -6.33 -4.12 -7.34; Cu -0.01 -0.92 -10.51; Cu -0.01 3.14 -10.09; Cu 2.52 -4.25 -9.53; Cu -2.54 -4.25 -9.53; Cu -5.06 -2.47 9.19; Cu 2.52 -0.92 -10.51; Cu -6.33 -4.19 7.75; Cu -2.54 -0.92 -10.51; Cu 2.52 3.14 -10.09; Cu -2.54 3.14 -10.09; Cu -0.01 -4.77 9.93; Cu 3.78 -0.67 10.34; Cu -3.80 -0.67 10.34; Cu -0.01 3.53 10.47; Cu 2.52 -4.77 9.92; Cu -2.54 -4.77 9.92; Cu 2.52 3.53 10.48; Cu -2.54 3.53 10.48; Cu 6.31 4.23 8.46; Cu -0.01 1.24 11.36; Cu 6.31 4.44 -8.47; Cu -5.07 -4.25 -9.53; Cu 2.52 1.24 11.36; Cu -5.07 -0.92 -10.51; Cu -2.54 1.24 11.36; Cu 5.05 3.14 -10.09; Cu 1.26 -3.02 11.49; Cu -1.27 -3.02 11.49; Cu -5.07 -4.77 9.92; Cu 5.05 3.53 10.48; Cu 1.25 5.10 -11.07; Cu -1.27 5.10 -11.07; Cu -3.80 -3.02 11.49; Cu 5.05 1.24 11.36; Cu 3.78 5.10 -11.07; Cu -6.33 -3.02 11.49; Cu 6.31 5.10 -11.07"}, "run_times": ["relaxations with the learned potential PET-MAD, which propose the guest's sites, 3 runs (108 to 216 atoms): 247 to 464 s each on 16 vCPUs (AMD EPYC).", "r²SCAN relaxation, 4 runs (108 to 109 atoms): 95 to 353 s each on 8 vCPUs (AMD EPYC).", "r²SCAN single point, with a search for lower electronic states, in the DFT code (108 atoms): 354 s on 16 vCPUs (AMD EPYC).", "r²SCAN single point, with a search for lower electronic states, in the DFT code, 3 runs (108 to 216 atoms): 28 to 85 s each on one H200.", "PBEsol stresses of the perfect crystal, for its lattice, in the DFT code (1 atoms): 4 s on 16 vCPUs (AMD EPYC).", "PBEsol single point, with a search for lower electronic states, in the DFT code, 2 runs (108 atoms): 319 to 565 s each on 8 vCPUs (AMD EPYC).", "RPBE stresses of the perfect crystal, for its lattice, in the DFT code (1 atoms): 5 s on 16 vCPUs (AMD EPYC).", "RPBE single point, with a search for lower electronic states, in the DFT code, 2 runs (108 atoms): 466 to 758 s each on 8 vCPUs (AMD EPYC).", "r²SCAN relaxation, 5 runs (216 atoms): 250 to 1,669 s each on 16 vCPUs (Intel Xeon).", "r²SCAN relaxation, in which at least one calculation stopped for want of memory, 2 runs: 746 to 1,276 s each on 16 vCPUs (AMD EPYC, Intel Xeon).", "r²SCAN relaxation, 2 runs (216 atoms): 613 to 808 s each on 32 vCPUs (AMD EPYC 9755).", "r²SCAN relaxation, 5 runs (216 atoms): 12 to 51 s each on one H100.", "r²SCAN single point, with a search for lower electronic states, in the DFT code, 8 runs (216 atoms): 52 to 100 s each on one H100.", "PBEsol single point, with a search for lower electronic states, in the DFT code, 2 runs (216 atoms): 43 to 49 s each on one H100.", "PBEsol single point, with a search for lower electronic states, in the DFT code, 2 runs (216 atoms): 36 to 44 s each on one H200.", "RPBE single point, with a search for lower electronic states, in the DFT code, 2 runs (216 atoms): 43 to 72 s each on one H100.", "RPBE single point, with a search for lower electronic states, in the DFT code, 2 runs (216 atoms): 36 to 41 s each on one H200.", "r²SCAN relaxation (216 atoms): 21 s on one H200."]}